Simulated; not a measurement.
{"reaction": "AlH(CH3O)(CH3) + CH3OH → AlH(CH3O)2 + CH4", "what": "Protolysis in the gas: the CH3O of CH3OH takes the place of CH3 on Al, and that leaves with its H.", "about": "One reaction of two uncharged molecules in the gas. The first is a precursor for atomic layer or chemical vapour deposition, a fragment of one or the product of its earlier exchanges, and the other a co-reactant, etchant, by-product or radical that it may meet. Such reactions run where doses overlap, and are only analogues of those on a surface. The reaction was listed by rule, so the same pair may react faster in another way, and its molecules may never have been made. Each is taken as a monomer, though some, such as BH3 and many of Al's, dimerise. Formulas show which atoms are joined, and no multiple bonds.", "method": {"program": "PySCF 2.15.1, in Gaussian basis sets with density fitting. Elements beyond Kr have scalar-relativistic core potentials, and lighter ones no relativity.", "search": "The learned potential OrbMol-v2 searched each molecule's shapes, conformers and spins. It sought the path from random guesses with the bonds half made, and by drawing the free molecules together, and followed each saddle down on both sides. Isomers of one complex are taken to interconvert freely.", "structures": "The lowest few forms of each molecule and the lowest path's saddles were relaxed in ωB97X-D3(BJ), in def2-TZVP with def2-SVP on C and H. So were that path's intermediates, and the reactants' complex and the deepest one where the potential binds them by over 34 kJ/mol, in one whole spin. That functional also gave the harmonic vibrations (by finite differences), the dipoles, the Mayer bond orders and the Hirshfeld charges, whose free atoms are spherical, spin-restricted Hartree–Fock ones.", "energies": "Single points on those structures in def2-TZVPD, with no counterpoise correction. ωB97M-V is the main method, and each molecule has the spin that is lowest in it. Open shells are unrestricted, and so is a singlet saddle, pair's complex or molecule with a partly filled d shell, where ωB97X-D3(BJ) finds that lower. Those states were tested for stability only in that functional, from which the others start. The d⁰ molecules of Cr, Ru and Os were tested too, unless a doubt says otherwise, but are taken as open shells only where all four functionals prefer that by 8 kJ/mol or more, since exact exchange favours it. Other singlet molecules are restricted and untested. r²SCAN has no exact exchange, and usually puts barriers too low. Spin–orbit coupling is left out, but for the levels of free O, OH and halogen atoms, which are from separate first-order PBE0 runs in our DFT code.", "CCSD(T)": "On restricted Hartree–Fock orbitals with a frozen core, in def2-TZVPP, plus MP2's change on going to def2-QZVPP. It isn't extrapolated to a complete basis. Transition metals' outer s and p shells, and the d shells of Ga to Br and In to I, are correlated in these valence bases with no counterpoise correction, which overbinds their saddles and complexes (by up to 26 kJ/mol, or 39%, in a few tests in MP2).", "thermal_terms": "Ideal gases at 1 bar, of rigid rotors with unscaled harmonic vibrations, each in one conformer. The entropy of modes under about 100 cm⁻¹ is damped by Grimme's formula. All the methods share these terms.", "rates": "Transition-state theory from the free reactants over each saddle, with Eckart's tunnelling. That is in series with their meeting, as hard spheres 5 Å across, and with the products' parting, by detailed balance with such a meeting (or for a single product, with its falling apart at kT/h). They're forward rates, in the limit of high pressure, with any complex in a steady state. An error of 10 kJ/mol changes one eightfold at 300 °C. The shared entropies' error can be tenfold too, and isn't in the spread."}, "known_errors": ["Against measurements on small molecules, ωB97M-V missed three of our five marks. Its reaction enthalpies are off by 7 kJ/mol on average (8%) in 27 cases with no transition metal, which passed, and by 20 (24%) in 14 with one, which missed. Its 16 rates of abstraction are off threefold on average, which passed. Its 12 other rates are off twentyfold, and their changes between like cases by 106%, which missed. The worst are its only two of transition metals: Ti(NMe2)4 with NH3 is ten million times too slow, for no known reason, and Fe(CO)4 with H2, which changes spin, 20,000 times too fast. Its 20 activation energies are off by 7 kJ/mol (42%), which missed. In that order CCSD(T), which lacks that Ti case, is off by 6%, 16%, elevenfold, eightfold and 21%. Four more cases have no calculated rate. Nearly all the rates are of silanes and germanes, and none is of Mo, W, Ru, Rh or Ir, nor of an exchange between centres, a silylation, an addition to an oxo or a transfer of O.", "In 47 random cases with a rate, most of them small, a separate search from other random starts gave one over ten times higher in 1 (2%), by 300,000 times, and over ten times lower in 2.", "DFT refines only the potential's lowest saddle for a stage, unless that fails. "], "molecules": {"AlH(CH3O)(CH3)": {"spin": "singlet", "reacting_bonds": ["Al–C 1.94 Å, order 1.09"], "charges_e": ["Al +0.58"], "dipole_D": 0.31, "symmetry_number": 1}, "CH3OH": {"spin": "singlet", "reacting_bonds": ["H–O 0.96 Å, order 0.98"], "dipole_D": 1.78, "symmetry_number": 1}, "AlH(CH3O)2": {"spin": "singlet", "reacting_bonds": ["Al–O 1.69 Å, order 1.15"], "charges_e": ["Al +0.63"], "dipole_D": 1.14, "symmetry_number": 1}, "CH4": {"spin": "singlet", "reacting_bonds": ["H–C 1.10 Å, order 1.00"], "dipole_D": 0.0, "symmetry_number": 12}}, "reaction_enthalpy_at_298_K_kJ_mol": {"ωB97M-V": -135.4, "PW6B95-D3(BJ)": -138.0, "PBE0-D3(BJ)": -129.9, "r²SCAN-D4": -139.7, "CCSD(T)": -138.5, "range": "9.8 kJ/mol, 7% of their mean size", "signs": "agree"}, "of_which_zero_point_kJ_mol": 0.8, "reaction_entropy_at_298_K_J_mol_K": -26.0, "ωB97M-V_reaction_free_energy_at_1_bar_kJ_mol": {"100 °C": -125.4, "200 °C": -122.3, "300 °C": -119.0, "400 °C": -115.5}, "paths": [{"whole_spin": "singlet", "tries": 176, "path": "The lowest found. A lower one may exist.", "stages": [{"saddle_between": "the reactants' complex and the products' complex, by descents on the potential, whose saddle is like this one", "imaginary_mode_cm-1": "1308i", "enthalpy_over_the_free_reactants_at_298_K_kJ_mol": {"ωB97M-V": -12.7, "PW6B95-D3(BJ)": -12.2, "PBE0-D3(BJ)": -21.1, "r²SCAN-D4": -32.3, "CCSD(T)": -10.8, "range": "21.5 kJ/mol, 121% of their mean size", "signs": "agree"}, "of_which_zero_point_kJ_mol": -3.5, "entropy_at_298_K_J_mol_K": -161.3, "parting": ["Al–C 2.12 Å, order 0.67", "H–O 1.20 Å, order 0.45"], "forming": ["Al–O 1.85 Å, order 0.66", "H–C 1.47 Å, order 0.39"], "other_bonds_between_the_two": ["Al–H 1.80 Å, order 0.15"], "charge_on_the_first_reactants_atoms_e": -0.04, "structure_Å": "Al 0.00 0.00 0.00; C 0.12 0.73 -1.99; H -0.98 0.62 -2.01; H 0.54 -0.02 -2.68; H 0.29 1.73 -2.40; C -2.28 0.45 1.61; H -2.34 -0.66 1.69; H -2.29 0.85 2.64; H -3.20 0.80 1.11; O -1.13 0.87 0.93; H 0.00 -1.58 0.02; C 1.82 2.05 0.92; H 1.79 1.78 1.98; H 2.81 2.48 0.69; H 1.04 2.80 0.73; O 1.62 0.88 0.13; H 1.13 1.03 -0.95"}], "lowest_complexes_found": [{"what": "the reactants' complex", "enthalpy_over_the_free_reactants_at_298_K_kJ_mol": {"ωB97M-V": -84.2, "PW6B95-D3(BJ)": -81.8, "PBE0-D3(BJ)": -82.8, "r²SCAN-D4": -87.0, "range": "5.2 kJ/mol, 6% of their mean size", "signs": "agree"}, "entropy_at_298_K_J_mol_K": -154.9, "parting": ["Al–C 1.96 Å, order 1.06", "H–O 0.98 Å, order 0.91"], "forming": ["Al–O 1.98 Å, order 0.47", "H–C 3.66 Å, order 0.00"], "charge_on_the_first_reactants_atoms_e": -0.26}]}], "rates": {"°C": [100, 200, 300, 400], "log10_rate_constant_cm3_per_molecule_and_s": {"ωB97M-V": [-13.1, -13.4, -13.6, -13.6], "PW6B95-D3(BJ)": [-13.2, -13.5, -13.6, -13.7], "PBE0-D3(BJ)": [-12.0, -12.5, -12.8, -13.0], "r²SCAN-D4": [-10.4, -11.3, -11.8, -12.1], "CCSD(T)": [-13.4, -13.6, -13.7, -13.8], "range": [3.0, 2.3, 1.9, 1.7]}, "ωB97M-V_log10_chance_per_collision": [-3.8, -4.1, -4.3, -4.4], "ωB97M-V_limited_at_300_°C_by": "a saddle", "ωB97M-V_tunnelling_factor_at_the_highest_saddle": [1.0, 1.0, 1.0, 1.0]}, "doubts": ["Some of these results are doubtful; see the notes after them."], "notes_on_the_results": {"doubts": ["Its highest saddle lies below the free reactants in electronic energy, where transition-state theory overstates the rate. No barrier was sought on the way into the complex before it."]}, "run_times": ["search over shapes, conformers and spins, with the learned potential OrbMol-v2, 4 runs (5 to 12 atoms): 9 to 34 s each on 4 vCPUs (AMD EPYC, Intel Xeon).", "ωB97X-D3(BJ) relaxations and vibrations, and single points in four functionals, in PySCF, 3 runs (5 to 11 atoms): 15 to 275 s each on 4 vCPUs (AMD EPYC, Intel Xeon).", "ωB97X-D3(BJ) relaxations and vibrations, and single points in four functionals, in PySCF (12 atoms): 446 s on 8 vCPUs (AMD EPYC).", "search for a reaction's path, with the learned potential OrbMol-v2, 2 runs (17 atoms): 389 to 432 s each on 16 vCPUs (AMD EPYC).", "ωB97X-D3(BJ) saddle search and vibrations, and single points in four functionals, in PySCF (17 atoms): 381 s on 8 vCPUs (AMD EPYC).", "ωB97X-D3(BJ) relaxation of a complex, its vibrations, and single points in four functionals, in PySCF (17 atoms): 382 s on 8 vCPUs (AMD EPYC).", "CCSD(T) in a triple-zeta basis, and MP2 in that and a quadruple-zeta one, in PySCF (17 atoms): 1,430 s on 16 vCPUs (AMD EPYC).", "CCSD(T) in a triple-zeta basis, and MP2 in that and a quadruple-zeta one, in PySCF, 2 runs (11 to 12 atoms): 134 to 374 s each on 8 vCPUs (AMD EPYC).", "CCSD(T) in a triple-zeta basis, and MP2 in that and a quadruple-zeta one, in PySCF, 2 runs (5 to 6 atoms): 7 to 21 s each on 4 vCPUs (AMD EPYC)."]}